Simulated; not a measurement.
{"formula": "Gd3CmZr4O14", "space_group": "R-3m", "property": "orbital make-up of the electronic states", "method": {"name": "r²SCAN, with Löwdin's projections of the states", "program": "our DFT code", "known_error": "In our tests on 61 crystals, our DFT code and VASP agreed within 0.05 eV on a centre and 1 point on a share nine times in ten, but another choice of orbitals often changes a share by 10 to 60% of itself, and typically moves a centre by 0.1 eV, or by 0.3 for an early metal's d and 0.7 for a metal's p."}, "notes": ["Our DFT code projects the states on free atoms' orbitals, made orthogonal by Löwdin's method, and our own script averages over energy, so counts and shares are approximate.", "A shell's centre is the mean energy of the middle 80% of its filled states, over all its element's atoms, and its marks are the means around their 10% and 90% points. Its count includes its share of the bonds, so a formally empty shell has one too.", "What a shell has below the lowest energy that is counted, as in the 2s bands of N, O and F, is left out, so its count can be short.", "r²SCAN puts Gd's filled 4f states about 3 eV too high, and its empty ones too low.", "Energies are from the valence-band top, and states are counted down to −12 eV. A shell may have gaps between its marks, so its centre is a mean and needn't be a level. Weight in a distant band can pull a mark far out, and the centre too.", "In reality the 5f states of Cm are much changed by spin–orbit coupling and by correlation, which are left out, so their figures are only a rough guide.", "The shares of the highest filled and the lowest empty state are means over any states that are degenerate with them. Those within 0.3 eV can differ, since a flatter band nearby can outweigh that state.", "The rest of the states lies in shells that aren't named, such as most elements' outer s, or in no orbital, as between the atoms. Most metals' empty p shells aren't projected on, so their neighbours' counts and shares take in part of that weight.", "The d shells of Gd and Cm are wide enough to take in part of the neighbours' states, so their weight in the filled states can be too high.", "These states are calculated without spin–orbit coupling, which would split Gd 4f.", "The remaining notes are on the crystal's structure and ground state.", "Nearly all the compounds of Cm from which the hull is built are copies of like elements' compounds, so a missing competing phase is likelier than usual.", "The gap in r²SCAN is typically 20 to 30% too narrow, by our tests.", "With spin–orbit coupling a gap in r²SCAN is usually too narrow, so it needn't be nearer the real one than the gap without.", "r²SCAN can choose the wrong magnetic order, or give one to a crystal that really has none."], "caution": "The crystal's structure or ground state is in some doubt; see the notes after the results.", "values": {"filled_shells": {"Gd 5d": {"electrons_per_atom": 1.1, "centre_eV": -3.29, "lower_mark_eV": -4.4, "upper_mark_eV": -1.7}, "Gd 4f": {"electrons_per_atom": 7.1, "centre_eV": -3.34, "lower_mark_eV": -3.7, "upper_mark_eV": -2.7}, "Cm 6d": {"electrons_per_atom": 1.1, "centre_eV": -3.35, "lower_mark_eV": -4.4, "upper_mark_eV": -1.8}, "Cm 5f": {"electrons_per_atom": 7.1, "centre_eV": -1.04, "lower_mark_eV": -2.4, "upper_mark_eV": -0.4}, "Zr 4d": {"electrons_per_atom": 1.7, "centre_eV": -3.77, "lower_mark_eV": -4.6, "upper_mark_eV": -2.1}, "O 2p": {"electrons_per_atom": 4.9, "centre_eV": -2.69, "lower_mark_eV": -4.3, "upper_mark_eV": -1.2}}, "shares_within_0.3_eV_of_the_valence_band_top_percent": {"Cm 5f": 58, "O 2p": 38, "Zr 4d": 1, "Gd 5d": 1, "the rest": 2}, "shares_within_0.3_eV_of_the_conduction_band_bottom_percent": {"Zr 4d": 54, "O 2p": 19, "Gd 4f": 1, "Gd 5d": 1, "the rest": 24}, "shares_of_the_highest_filled_state_percent": {"Cm 5f": 54, "O 2p": 42, "Zr 4d": 1, "Gd 5d": 1, "the rest": 2}, "shares_of_the_lowest_empty_state_percent": {"Zr 4d": 53, "O 2p": 17, "the rest": 30}, "other_spins_edge_below_the_valence_band_top_eV": 0.71, "other_spins_edge_above_the_conduction_band_bottom_eV": 0.04, "top_and_bottom_have_opposite_spins": true}, "structure": {"cell": {"a": 7.495, "c": 18.352}, "sites": [["Gd", "9d", 0.5, 0, 0.5], ["Cm", "3a", 0, 0, 0], ["Zr", "3b", 0, 0, 0.5], ["Zr", "9e", 0.5, 0, 0], ["O", "6c", 0, 0, 0.1271], ["O", "18h", 0.1414, 0.8586, 0.4457], ["O", "18h", 0.141, 0.859, 0.6962]], "relaxed_in": "r²SCAN", "starting_structure": "a guess, made by putting other elements into another crystal's structure, with its cell estimated from like compounds, by learned potentials and a fit to DFT's volumes"}, "ground_state": {"method": "r²SCAN", "program": "our DFT code", "energy_above_hull_meV_per_atom": 14, "magnetic_order": "ferrimagnetic", "kind_of_order_is_decided_in_this_method": false}, "notes_on_the_results": {"notes": ["The remaining notes are on the crystal's structure and ground state.", "The magnetic order is undecided, since the lowest states are too close to rank with confidence."]}, "run_times": {"this_property": ["Our DFT code, r²SCAN single point with density of states (22 atoms, 4×4×4 k-mesh, 9×9×9 k-mesh for the density of states, spin-polarised): 85 s on 16 vCPUs (Intel Xeon)."]}}